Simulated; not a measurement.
{"property": "local vibrational modes of a defect", "host": "zinc-blende GaAs", "formula": "GaAs", "defect": "C on a site of As paired with an interstitial Li", "symbol": "C_As–Li_i", "charge": "0", "space_group_of_the_host": "F-43m", "series": ["Local modes of C on a site of As paired with another defect, in zinc-blende GaAs", "Local modes of C_As–Li_i in zinc-blende GaAs, by charge", "Local modes of C_As–Li_i(0) across hosts"], "method": "Every value is calculated by DFT, and not measured, in the plane-wave PAW program VASP 6.6.1, and is in the meta-GGA r²SCAN unless it's under another method's name. The cell has 64 sites, on the lattice of r²SCAN in our DFT code, with a shifted 2×2×2 k-mesh, a cutoff of 500 eV and the PAW files As_GW, C_GW_new, Ga_d_GW and Li_sv_GW. Each run began with a rough one in PBEsol. The form and spin that it starts from were the lowest at this charge in HSE06, in a search of many sites, shapes and spins in our DFT code, on an earlier build, in which this charge is stable for some Fermi levels. That leaves out states whose carrier spreads into the host's bands. Such a search misses a lower form in about 4% of cases. r²SCAN relaxed that start, and moved each light atom (Li#2 and C#1) by ±0.02 Å along three axes. The other force constants began as the perfect supercell's in r²SCAN, with guessed springs for new bonds. Those that a local mode needs were then calculated, by further moves along it, until at least 95% of it lay along calculated moves. That analysis is by our own code. To compare methods, r²SCAN, the screened hybrid HSE06 and the GGAs PBEsol and RPBE were each set to relax the defect in a cell of 64 sites with one k-point, and to move it there along the highest of those modes, up to three (only the highest of a degenerate set), allowing for a small change in their shape. All keep that one lattice. Each method's own would change its values. There is no dispersion term, spin–orbit coupling, temperature or zero-point expansion of the lattice.", "lab_check": "For modes of heavier atoms, r²SCAN passed a check against 45 measured lines in semiconductors, with none in an oxide. It found no mode for one. Its harmonic values of the rest were 2.0% off on average and 9% at worst, and its changes between defects in one host were 8% off, with the right sign in 269 of the 270 that were over 3%. HSE06 was about 2% off, and PBEsol and RPBE 3 to 4% too low. Over both H and heavier atoms, 45 isotope shifts were 4.6% off. Most of the measured lines were read in abstracts, reviews and tables, and no mode in a gap of the host's bands was among them.", "known_error": "No larger cell was tried in this host. In silicon, a cell of this size with this k-mesh mostly gave wavenumbers up to 3% lower than one of 216 sites, and another structure for H beside Pt or Ag. Harder PAW files at 950 eV changed 115 defects' modes by 0.5% on average and 7% at most. Moving every atom changed three defects' by at most 0.2%. A mode near a band's edge can count as local in one cell and not in another, and one can be missed if it's weakly localised, above all in a gap, or if it lies mostly on a displaced neighbour. Under 1,000 cm⁻¹ HSE06's values, which come from its forces, are now and then rough. ", "definitions": "A local mode here lies outside the perfect crystal's phonon bands (over 1% above their top, or in a gap and 2.5% clear of them), and has at least 30% of its kinetic energy on the light atoms and their neighbours. The defect's other atoms may have modes of their own, which are given apart, and only where they were calculated and lie over 2% above the bands. The point group is that of the atoms within about 3 Å of the defect, to 0.05 Å. Modes that it makes degenerate are given as one, at their mean, since the cell's shape and its k-points can split them, and can lower the point group too. Wavenumbers are harmonic unless they're called anharmonic, and are for each element's commonest isotope. Whether a mode shows in infrared absorption or Raman scattering isn't calculated. A light atom's force constants and own wavenumbers are with every other atom held, along its three principal axes, and aren't lines of a spectrum. Its quartiles are those of the wavenumbers among which its kinetic energy along that axis is shared once all atoms move. Inside the host's bands these are rough, since they rest mostly on the perfect crystal's force constants, and are no sharp lines. A small v is a vacancy.", "structure_in_r²SCAN": {"shape": "One C lies on a 4-fold site of As, with 4 Ga at 2.09 to 2.11 Å and 1 Li at 2.22 Å. One Li lies between the sites, with 1 C at 2.22 Å, 3 As at 2.50 Å and 6 Ga at 2.63 to 2.94 Å. Those two atoms are 2.22 Å apart.", "point_group": "C3v", "atoms_Å": {"C#1": "0.000 0.000 0.000", "Li#2": "-1.279 1.279 -1.279", "Ga#3": "1.205 -1.205 1.205", "Ga#4": "-1.147 -1.344 -1.147", "Ga#5": "1.344 1.147 -1.147", "Ga#6": "-1.148 1.147 1.344", "As#7": "-2.757 -0.097 -2.757", "As#8": "0.096 2.757 -2.757", "As#9": "-2.757 2.757 0.096", "Ga#10": "-4.218 1.366 -1.367", "Ga#11": "-1.367 4.218 -1.367", "Ga#12": "-1.367 1.366 -4.219"}, "largest_force_left_eV/Å": 0.007}, "electrons_in_r²SCAN": {"net_spin_μB": 0, "least_gap_within_one_spin_at_the_k_point_eV": 1.62, "energies_of_other_net_spins_above_it_unrelaxed_with_64_sites_and_one_k_point_eV": {"2 μB": 1.56}}, "top_of_the_host's_phonon_bands_in_r²SCAN": "285 cm⁻¹, from the force constants of a perfect cell of 216 sites. Those lack the long-range field of the longest longitudinal optical waves, which may lie higher, or in a gap. Without that field a gap among the optical bands can also close, and a mode in it then isn't listed.", "local_modes": [{"r²SCAN_wavenumber_cm⁻¹": 543, "degeneracy": 1, "lies": "90% above the host's phonon bands", "motion": "It mainly stretches Ga#3–C#1.", "shares_of_its_kinetic_energy": {"C#1": 0.93, "Ga#3": 0.03, "Li#2": 0.03}, "moves_for_a_longest_of_1": {"C#1": "0.58 -0.58 0.58", "Li#2": "-0.13 0.13 -0.13", "Ga#3": "-0.04 0.04 -0.04"}, "changes_of_bonds_with_those_moves": {"C#1–Li#2": 1.22, "Li#2–Ga#6": 0.14, "Li#2–Ga#4": 0.14, "Li#2–Ga#5": 0.14, "Li#2–Ga#10": -0.14, "Li#2–Ga#11": -0.14, "Li#2–Ga#12": -0.14, "C#1–Ga#3": -1.08, "C#1–Ga#5": 0.28, "C#1–Ga#4": 0.27, "C#1–Ga#6": 0.28}, "direction_of_C#1's_move": "0° from a ⟨111⟩ direction", "isotopes_in_r²SCAN": [{"change": "⁶Li in place of ⁷Li at Li#2", "wavenumber_cm⁻¹": 544, "shift_cm⁻¹": 1.4}, {"change": "¹³C in place of ¹²C at C#1", "wavenumber_cm⁻¹": 523, "shift_cm⁻¹": -19.8}], "by_method_with_64_sites_and_one_k_point_cm⁻¹": {"r²SCAN": 554, "HSE06": 537, "PBEsol": 519, "RPBE": 526}, "methods'_range_as_%_of_their_mean": 6.5}, {"r²SCAN_wavenumber_cm⁻¹": 518, "degeneracy": 2, "split_in_this_cell_into_cm⁻¹": [519, 518], "lies": "82% above the host's phonon bands", "shares_of_its_kinetic_energy": {"C#1": 0.94}, "isotopes_in_r²SCAN": [{"change": "¹³C in place of ¹²C at C#1", "wavenumber_cm⁻¹": 499, "shift_cm⁻¹": -19.3}], "by_method_with_64_sites_and_one_k_point_cm⁻¹": {"r²SCAN": 534, "HSE06": 542, "PBEsol": 523, "RPBE": 530}, "methods'_range_as_%_of_their_mean": 3.6}, {"r²SCAN_wavenumber_cm⁻¹": 401, "degeneracy": 2, "split_in_this_cell_into_cm⁻¹": [402, 400], "lies": "41% above the host's phonon bands", "shares_of_its_kinetic_energy": {"Li#2": 0.9}, "isotopes_in_r²SCAN": [{"change": "⁶Li in place of ⁷Li at Li#2", "wavenumber_cm⁻¹": 430, "shift_cm⁻¹": 29.1}], "by_method_with_64_sites_and_one_k_point_cm⁻¹": {"r²SCAN": 419, "HSE06": 405, "PBEsol": 397, "RPBE": 410}, "methods'_range_as_%_of_their_mean": 5.4}, {"r²SCAN_wavenumber_cm⁻¹": 367, "degeneracy": 1, "lies": "29% above the host's phonon bands", "shares_of_its_kinetic_energy": {"Li#2": 0.81, "Ga#6": 0.03, "Ga#5": 0.03, "Ga#4": 0.03, "As#7": 0.02}, "moves_for_a_longest_of_1": {"C#1": "-0.07 0.07 -0.07", "Li#2": "-0.56 0.55 -0.62", "Ga#4": "-0.01 -0.06 -0.01", "Ga#5": "0.06 0.01 -0.01", "Ga#6": "-0.01 0.01 0.06"}, "changes_of_bonds_with_those_moves": {"C#1–Li#2": 0.89, "Li#2–As#9": -0.36, "Li#2–As#7": -0.45, "Li#2–As#8": -0.42, "Li#2–Ga#6": 0.73, "Li#2–Ga#4": 0.66, "Li#2–Ga#5": 0.68, "Li#2–Ga#10": -0.62, "Li#2–Ga#11": -0.6, "Li#2–Ga#12": -0.67, "C#1–Ga#3": 0.15}, "direction_of_Li#2's_move": "3° from a ⟨111⟩ direction", "isotopes_in_r²SCAN": [{"change": "⁶Li in place of ⁷Li at Li#2", "wavenumber_cm⁻¹": 391, "shift_cm⁻¹": 23.9}]}], "light_atoms_in_r²SCAN": [{"atom": "Li#2", "neighbours_Å": {"C#1": 2.216, "As#9": 2.502, "As#7": 2.502, "As#8": 2.502, "Ga#6": 2.63, "Ga#4": 2.63, "Ga#5": 2.63, "Ga#10": 2.942, "Ga#11": 2.942, "Ga#12": 2.942}, "principal_axes": [{"axis": "0.70 0.72 0.00", "force_constant_eV/Å²": 3.85, "own_wavenumber_cm⁻¹": 386, "quartiles_cm⁻¹": [400, 400, 400]}, {"axis": "-0.45 0.44 0.78", "force_constant_eV/Å²": 3.81, "own_wavenumber_cm⁻¹": 385, "quartiles_cm⁻¹": [400, 400, 400]}, {"axis": "-0.56 0.54 -0.63", "force_constant_eV/Å²": 3.21, "own_wavenumber_cm⁻¹": 353, "quartiles_cm⁻¹": [370, 370, 370]}]}, {"atom": "C#1", "neighbours_Å": {"Ga#3": 2.087, "Ga#5": 2.107, "Ga#4": 2.107, "Ga#6": 2.107, "Li#2": 2.216}, "principal_axes": [{"axis": "-0.58 0.58 -0.57", "force_constant_eV/Å²": 12.3, "own_wavenumber_cm⁻¹": 527, "quartiles_cm⁻¹": [540, 540, 540]}, {"axis": "0.80 0.25 -0.55", "force_constant_eV/Å²": 11.3, "own_wavenumber_cm⁻¹": 506, "quartiles_cm⁻¹": [520, 520, 520]}, {"axis": "0.18 0.78 0.61", "force_constant_eV/Å²": 11.3, "own_wavenumber_cm⁻¹": 505, "quartiles_cm⁻¹": [520, 520, 520]}]}], "bonds_by_method_with_64_sites_and_one_k_point_Å": {"Li#2–C#1": {"r²SCAN": 2.253, "HSE06": 2.245, "PBEsol": 2.249, "RPBE": 2.249}, "mean from C#1 to Ga#3, Ga#5, Ga#4 and Ga#6": {"r²SCAN": 2.098, "HSE06": 2.093, "PBEsol": 2.087, "RPBE": 2.091}}, "host_crystal": {"primitive_cell_Å": ["2.8340 -2.8341 0.0000", "-2.8340 0.0000 -2.8340", "2.8340 2.8341 0.0000"], "supercell_matrices": {"64 sites": [[2, 4, 2], [2, 0, 2], [2, 0, -2]]}}, "run_times": ["r²SCAN relaxation, force constants and local modes, in VASP, in the small cell, on a 2×2×2 k-mesh (65 atoms): 5,424 s on 32 vCPUs (AMD EPYC).", "r²SCAN relaxation and displacements, in VASP, in the small cell (65 atoms): 2,352 s on 16 vCPUs (AMD EPYC).", "HSE06 relaxation and displacements, in VASP, in the small cell (65 atoms): 8,415 s on 32 vCPUs (AMD EPYC).", "PBEsol relaxation and displacements, in VASP, in the small cell (65 atoms): 476 s on 16 vCPUs (Intel Xeon).", "RPBE relaxation and displacements, in VASP, in the small cell (65 atoms): 550 s on 16 vCPUs (Intel Xeon).", "r²SCAN single point at another spin, in VASP, in the small cell (65 atoms): 176 s on 32 vCPUs (Intel Xeon)."]}